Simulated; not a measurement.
{"property": "local vibrational modes of a defect", "host": "4H-SiC", "formula": "SiC", "defect": "O on a site of C", "symbol": "O_C", "charge": "0", "space_group_of_the_host": "P6_3mc", "series": ["Local modes of an atom on a site of C in 4H-SiC", "Local modes of O_C in 4H-SiC, by charge", "Local modes of O_C(0) across hosts"], "method": "Every value is calculated by DFT, and not measured, in the plane-wave PAW program VASP 6.6.1, and is in the meta-GGA r²SCAN unless it's under another method's name. The cell has 96 sites, on the lattice of r²SCAN in our DFT code, with one mean-value k-point, a cutoff of 500 eV and the PAW files C_GW_new, O_GW_new and Si. Each run began with a rough one in PBEsol. The form and spin that it starts from were the lowest at this charge in HSE06, in a search of many sites, shapes and spins in our DFT code, on an earlier build, in which this charge is stable for some Fermi levels. That leaves out states whose carrier spreads into the host's bands. Such a search misses a lower form in about 4% of cases. r²SCAN relaxed that start, and moved the light atom (O#1) by ±0.02 Å along three axes. The other force constants began as the perfect supercell's in r²SCAN, with guessed springs for new bonds. Those that a local mode needs were then calculated, by further moves along it, until at least 95% of it lay along calculated moves. That analysis is by our own code. To compare methods, the screened hybrid HSE06 and the GGAs PBEsol and RPBE were each set to relax the defect in that cell, and to move one light atom there along its stiffest axis. All keep that one lattice. Each method's own would change its values. There is no dispersion term, spin–orbit coupling, temperature or zero-point expansion of the lattice.", "lab_check": "For modes of heavier atoms, r²SCAN passed a check against 45 measured lines in semiconductors, with none in an oxide. It found no mode for one. Its harmonic values of the rest were 2.0% off on average and 9% at worst, and its changes between defects in one host were 8% off, with the right sign in 269 of the 270 that were over 3%. HSE06 was about 2% off, and PBEsol and RPBE 3 to 4% too low. Over both H and heavier atoms, 45 isotope shifts were 4.6% off. Most of the measured lines were read in abstracts, reviews and tables, and no mode in a gap of the host's bands was among them.", "known_error": "In 95 defects in oxides, nitrides and other crystals with wide gaps, a cell of about twice this size changed local modes by 0.5% on average and 2.6% at most, but for one that relaxed otherwise. A 2×2×2 k-mesh changed those of about 120 defects by 0.2% on average and 3% at most. Harder PAW files at 950 eV changed 115 defects' modes by 0.5% on average and 7% at most. Moving every atom changed three defects' by at most 0.2%. A mode near a band's edge can count as local in one cell and not in another, and one can be missed if it's weakly localised, above all in a gap, or if it lies mostly on a displaced neighbour. Under 1,000 cm⁻¹ HSE06's values, which come from its forces, are now and then rough. ", "definitions": "A local mode here lies outside the perfect crystal's phonon bands (over 1% above their top, or in a gap and 2.5% clear of them), and has at least 30% of its kinetic energy on the light atoms and their neighbours. The defect's other atoms may have modes of their own, which are given apart, and only where they were calculated and lie over 2% above the bands. The point group is that of the atoms within about 3 Å of the defect, to 0.05 Å. Modes that it makes degenerate are given as one, at their mean, since the cell's shape and its k-points can split them, and can lower the point group too. Wavenumbers are harmonic unless they're called anharmonic, and are for each element's commonest isotope. Whether a mode shows in infrared absorption or Raman scattering isn't calculated. A light atom's force constants and own wavenumbers are with every other atom held, along its three principal axes, and aren't lines of a spectrum. Its quartiles are those of the wavenumbers among which its kinetic energy along that axis is shared once all atoms move. Inside the host's bands these are rough, since they rest mostly on the perfect crystal's force constants, and are no sharp lines. A small v is a vacancy.", "structure_in_r²SCAN": {"shape": "One O lies 0.71 Å from a 4-fold site of C, with 2 Si at 1.68 Å.", "point_group": "Cs", "atoms_Å": {"O#1": "0.000 0.000 0.000", "Si#2": "-1.176 0.696 0.970", "Si#3": "0.388 -0.209 -1.617"}, "largest_force_left_eV/Å": 0.006}, "electrons_in_r²SCAN": {"net_spin_μB": 0, "least_gap_within_one_spin_at_the_k_point_eV": 1.9, "energies_of_other_net_spins_above_it_unrelaxed_eV": {"2 μB": 1.86}}, "top_of_the_host's_phonon_bands_in_r²SCAN": "956 cm⁻¹, from the force constants of a perfect cell of 160 sites. Those lack the long-range field of the longest longitudinal optical waves, which may lie higher, or in a gap. Without that field a gap among the optical bands can also close, and a mode in it then isn't listed.", "local_modes": "In r²SCAN none was found about O#1, whose motion is shared among the host's own modes, or only weakly localised.", "light_atoms_in_r²SCAN": [{"atom": "O#1", "neighbours_Å": {"Si#2": 1.675, "Si#3": 1.676}, "angle_between_them_°": 141, "principal_axes": [{"axis": "-0.49 0.28 0.82", "force_constant_eV/Å²": 37.2, "own_wavenumber_cm⁻¹": 795, "quartiles_cm⁻¹": [760, 890, 900]}, {"axis": "0.73 -0.39 0.57", "force_constant_eV/Å²": 9.0, "own_wavenumber_cm⁻¹": 391, "quartiles_cm⁻¹": [290, 350, 430]}, {"axis": "-0.48 -0.88 0.02", "force_constant_eV/Å²": 5.26, "own_wavenumber_cm⁻¹": 299, "quartiles_cm⁻¹": [180, 220, 330]}]}], "own_wavenumber_of_O#1_along_its_stiffest_axis": {"by_method_cm⁻¹": {"r²SCAN": 795, "HSE06": 800, "PBEsol": 727, "RPBE": 729}, "methods'_range_as_%_of_their_mean": 9.6}, "bonds_by_method_Å": {"mean from O#1 to Si#2 and Si#3": {"r²SCAN": 1.676, "HSE06": 1.673, "PBEsol": 1.703, "RPBE": 1.704}}, "host_crystal": {"primitive_cell_Å": ["3.0779 0.0000 0.0000", "-1.5390 2.6655 0.0000", "0.0000 0.0000 10.0772"], "supercell_matrices": {"96 sites": [[4, 2, 0], [-2, 2, 0], [1, 2, 1]]}}, "run_times": ["r²SCAN relaxation, force constants and local modes, in VASP, in the small cell (96 atoms): 823 s on 16 vCPUs (Intel Xeon).", "HSE06 relaxation and displacements, in VASP, in the small cell (96 atoms): 578 s on 32 vCPUs (AMD EPYC).", "PBEsol relaxation and displacements, in VASP, in the small cell (96 atoms): 282 s on 16 vCPUs (AMD EPYC).", "RPBE relaxation and displacements, in VASP, in the small cell (96 atoms): 250 s on 16 vCPUs (Intel Xeon).", "r²SCAN single point at another spin, in VASP, in the small cell (96 atoms): 109 s on 16 vCPUs (Intel Xeon)."]}